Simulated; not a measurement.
{"series": "Diffusion of Te along grain boundaries of Rh (fcc)", "what_changes": "the boundary", "about": "These values are gathered from the members' own records, and the series may have further members that aren't given here. A pair of members is compared in the methods that have both. The methods disagree on it if two put it in opposite orders, each by more than any stated margin, and it's otherwise too close to tell if one is within that margin. Signs are counted likewise. A percentage is null where the mean size is within the margin. Agreement between methods doesn't show that they're right.", "quantities": [{"quantity": "activation energy in the easiest direction, in eV", "methods_and_checks": ["r²SCAN forms and saddles in the DFT code, from a learned potential's search, with the other methods as single points on those structures, scaled to their own lattices. They're at 0 K, with one defect in a small periodic cell. Each activation energy counts from the lowest state in its own cell, so a boundary that binds the mover can have a higher one than the crystal and still carry more. H, B, C, N and O were made to travel only as interstitials. This sort missed its lab check, of activation energies in metals. Differences between guests in one metal were off by 0.41 eV, or 148% of their measured size. Differences between metals' self-diffusion were off by 0.50 eV, or 54% of their measured size. Most guests' measurements are of the triple product, which includes segregation, and were compared with the route's top over the guest in the perfect crystal. The median of three of our higher-energy boundaries stood for a polycrystal. Each was taken in its easiest direction, though a real polycrystal needs the harder ones too."], "members": [{"member": "Σ11 (113)[1-10] symmetric tilt boundary", "r²SCAN": 2.18, "PBEsol": 2.44, "RPBE": 2.02}, {"member": "Σ5 (210)[001] symmetric tilt boundary", "r²SCAN": 2.04, "PBEsol": 2.19, "RPBE": 1.87}, {"member": "Σ5 (310)[001] symmetric tilt boundary", "note": "For Te as an interstitial, or on a site beside an interstitial Rh atom, at the boundary: its highest hop along [001] moves 7 atoms at once, by 9.5 Å in all, in a cell only 9.7 Å wide, so its barrier may depend on that width.", "r²SCAN": 1.7, "PBEsol": 1.81, "RPBE": 1.55}], "agreement": {"margin": 0.05, "all methods": {"on_each_member's_sign": {"agree": 3, "disagree": 0}, "on_each_pair's_order": {"agree": 3, "disagree": 0}}, "PBEsol against r²SCAN": {"on_each_member's_sign": {"agree": 3, "disagree": 0}, "on_each_pair's_order": {"agree": 3, "disagree": 0}, "mean_difference": 0.173, "mean_absolute_difference_as_percent_of_the_mean_size": 8.8, "mean_absolute_difference_in_changes_between_members_as_percent_of_their_mean_size": 31.2}, "RPBE against r²SCAN": {"on_each_member's_sign": {"agree": 3, "disagree": 0}, "on_each_pair's_order": {"agree": 3, "disagree": 0}, "mean_difference": -0.16, "mean_absolute_difference_as_percent_of_the_mean_size": 8.1, "mean_absolute_difference_in_changes_between_members_as_percent_of_their_mean_size": 4.2}}}, {"quantity": "segregation energy of the lowest state, in eV (negative where it's bound)", "methods_and_checks": ["r²SCAN forms and saddles in the DFT code, from a learned potential's search, with the other methods as single points on those structures, scaled to their own lattices. They're at 0 K, with one defect in a small periodic cell. Each activation energy counts from the lowest state in its own cell, so a boundary that binds the mover can have a higher one than the crystal and still carry more. H, B, C, N and O were made to travel only as interstitials. This sort missed its lab check, of activation energies in metals. Differences between guests in one metal were off by 0.41 eV, or 148% of their measured size. Differences between metals' self-diffusion were off by 0.50 eV, or 54% of their measured size. Most guests' measurements are of the triple product, which includes segregation, and were compared with the route's top over the guest in the perfect crystal. The median of three of our higher-energy boundaries stood for a polycrystal. Each was taken in its easiest direction, though a real polycrystal needs the harder ones too."], "members": [{"member": "Σ11 (113)[1-10] symmetric tilt boundary", "r²SCAN": -0.47, "PBEsol": -0.5, "RPBE": -0.45}, {"member": "Σ5 (210)[001] symmetric tilt boundary", "r²SCAN": -1.11, "PBEsol": -1.13, "RPBE": -1.03}, {"member": "Σ5 (310)[001] symmetric tilt boundary", "note": "For Te as an interstitial, or on a site beside an interstitial Rh atom, at the boundary: its highest hop along [001] moves 7 atoms at once, by 9.5 Å in all, in a cell only 9.7 Å wide, so its barrier may depend on that width.", "r²SCAN": -1.05, "PBEsol": -1.06, "RPBE": -0.96}], "agreement": {"margin": 0.05, "all methods": {"on_each_member's_sign": {"agree": 3, "disagree": 0}, "on_each_pair's_order": {"agree": 3, "disagree": 0}}, "PBEsol against r²SCAN": {"on_each_member's_sign": {"agree": 3, "disagree": 0}, "on_each_pair's_order": {"agree": 3, "disagree": 0}, "mean_difference": -0.02, "mean_absolute_difference_as_percent_of_the_mean_size": 2.3, "mean_absolute_difference_in_changes_between_members_as_percent_of_their_mean_size": 3.1}, "RPBE against r²SCAN": {"on_each_member's_sign": {"agree": 3, "disagree": 0}, "on_each_pair's_order": {"agree": 3, "disagree": 0}, "mean_difference": 0.0633, "mean_absolute_difference_as_percent_of_the_mean_size": 7.2, "mean_absolute_difference_in_changes_between_members_as_percent_of_their_mean_size": 10.9}}}, {"quantity": "activation energy in the easiest direction less the perfect crystal's, in eV", "methods_and_checks": ["r²SCAN forms and saddles in the DFT code, from a learned potential's search, with the other methods as single points on those structures, scaled to their own lattices. They're at 0 K, with one defect in a small periodic cell. Each activation energy counts from the lowest state in its own cell, so a boundary that binds the mover can have a higher one than the crystal and still carry more. H, B, C, N and O were made to travel only as interstitials. This sort missed its lab check, of activation energies in metals. Differences between guests in one metal were off by 0.41 eV, or 148% of their measured size. Differences between metals' self-diffusion were off by 0.50 eV, or 54% of their measured size. Most guests' measurements are of the triple product, which includes segregation, and were compared with the route's top over the guest in the perfect crystal. The median of three of our higher-energy boundaries stood for a polycrystal. Each was taken in its easiest direction, though a real polycrystal needs the harder ones too."], "members": [{"member": "Σ11 (113)[1-10] symmetric tilt boundary", "r²SCAN": -0.96, "PBEsol": -1.07, "RPBE": -0.89}, {"member": "Σ5 (210)[001] symmetric tilt boundary", "r²SCAN": -1.1, "PBEsol": -1.31, "RPBE": -1.04}, {"member": "Σ5 (310)[001] symmetric tilt boundary", "note": "For Te as an interstitial, or on a site beside an interstitial Rh atom, at the boundary: its highest hop along [001] moves 7 atoms at once, by 9.5 Å in all, in a cell only 9.7 Å wide, so its barrier may depend on that width.", "r²SCAN": -1.44, "PBEsol": -1.7, "RPBE": -1.36}], "agreement": {"margin": 0.05, "all methods": {"on_each_member's_sign": {"agree": 3, "disagree": 0}, "on_each_pair's_order": {"agree": 3, "disagree": 0}}, "PBEsol against r²SCAN": {"on_each_member's_sign": {"agree": 3, "disagree": 0}, "on_each_pair's_order": {"agree": 3, "disagree": 0}, "mean_difference": -0.193, "mean_absolute_difference_as_percent_of_the_mean_size": 16.6, "mean_absolute_difference_in_changes_between_members_as_percent_of_their_mean_size": 31.2}, "RPBE against r²SCAN": {"on_each_member's_sign": {"agree": 3, "disagree": 0}, "on_each_pair's_order": {"agree": 3, "disagree": 0}, "mean_difference": 0.07, "mean_absolute_difference_as_percent_of_the_mean_size": 6.0, "mean_absolute_difference_in_changes_between_members_as_percent_of_their_mean_size": 4.2}}}, {"quantity": "activation energy of that mover's dilute flux in the easiest direction less the perfect crystal's, in eV (with the segregation energy counted)", "methods_and_checks": ["r²SCAN forms and saddles in the DFT code, from a learned potential's search, with the other methods as single points on those structures, scaled to their own lattices. They're at 0 K, with one defect in a small periodic cell. Each activation energy counts from the lowest state in its own cell, so a boundary that binds the mover can have a higher one than the crystal and still carry more. H, B, C, N and O were made to travel only as interstitials. This sort missed its lab check, of activation energies in metals. Differences between guests in one metal were off by 0.41 eV, or 148% of their measured size. Differences between metals' self-diffusion were off by 0.50 eV, or 54% of their measured size. Most guests' measurements are of the triple product, which includes segregation, and were compared with the route's top over the guest in the perfect crystal. The median of three of our higher-energy boundaries stood for a polycrystal. Each was taken in its easiest direction, though a real polycrystal needs the harder ones too."], "members": [{"member": "Σ11 (113)[1-10] symmetric tilt boundary", "r²SCAN": -1.43, "PBEsol": -1.57, "RPBE": -1.33}, {"member": "Σ5 (210)[001] symmetric tilt boundary", "r²SCAN": -2.22, "PBEsol": -2.44, "RPBE": -2.07}, {"member": "Σ5 (310)[001] symmetric tilt boundary", "note": "For Te as an interstitial, or on a site beside an interstitial Rh atom, at the boundary: its highest hop along [001] moves 7 atoms at once, by 9.5 Å in all, in a cell only 9.7 Å wide, so its barrier may depend on that width.", "r²SCAN": -2.49, "PBEsol": -2.76, "RPBE": -2.32}], "agreement": {"margin": 0.05, "all methods": {"on_each_member's_sign": {"agree": 3, "disagree": 0}, "on_each_pair's_order": {"agree": 3, "disagree": 0}}, "PBEsol against r²SCAN": {"on_each_member's_sign": {"agree": 3, "disagree": 0}, "on_each_pair's_order": {"agree": 3, "disagree": 0}, "mean_difference": -0.21, "mean_absolute_difference_as_percent_of_the_mean_size": 10.3, "mean_absolute_difference_in_changes_between_members_as_percent_of_their_mean_size": 12.3}, "RPBE against r²SCAN": {"on_each_member's_sign": {"agree": 3, "disagree": 0}, "on_each_pair's_order": {"agree": 3, "disagree": 0}, "mean_difference": 0.14, "mean_absolute_difference_as_percent_of_the_mean_size": 6.8, "mean_absolute_difference_in_changes_between_members_as_percent_of_their_mean_size": 6.6}}}]}